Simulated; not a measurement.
{"subject": "Diffusion of P in place of Si, with one Si vacancy, along the (011) twin boundary of NiSi (MnP type)", "series": ["Vacancies, alone or with a guest, diffusing along the (011) twin boundary of NiSi (MnP type), in which the moving element changes", "Diffusion of P in place of Si, with one Si vacancy, along grain boundaries of NiSi (MnP type), in which the boundary changes"], "method": "Plane-wave PAW r²SCAN, at a cutoff of 480 eV, with no spin–orbit coupling, zero-point energy, tunnelling or entropy. The periodic cell has 160 sites and one defect, 8.3 Å from its images. Its size is fixed, as are the atoms at its second boundary, 14.4 Å away. The perfect crystal's cell has 96 sites, and meshes that are about as dense. A learned potential proposed the defect's forms and the hops between them, some of several atoms at once, within about 4.5 Å of the boundary. An optimiser of ours then relaxed on r²SCAN's forces the forms that might be lowest, and the forms and saddles of the lowest routes, aiming at 0.03 eV/Å, on 6 k-points and with a Gaussian smearing of 0.25 eV. Those runs had no spin. It passed by those of the host's hops that the potential, corrected by the case's DFT results, put about 0.3 eV or more under their route's top. Hops in which atoms pass from site to site in a ring round the cell, or that take an antisite about half its width from the rest of the defect, were left out. Each relaxed hop was traced from end to end, in steps that move no atom by more than about 1 Å, so a short one may have no points but its ends and its top. No frequencies were calculated. Each energy is a single point on 31 k-points, with a search for lower electronic states, extrapolated from a smearing of 0.15 eV. There the program solves a few k-points and interpolates to the rest, and the search's trials take a coarser mesh. The other methods are such single points on r²SCAN's deciding structures, on 31 k-points, scaled to their own volume of NiSi: PBEsol (360 eV, lengths × 0.9978) and RPBE (360 eV, lengths × 1.0162). Lengths, charges and moments are r²SCAN's. A route is a chain of hops that carries P on without end, at least partly along the named direction, and its migration barrier is its highest point over that defect's lowest form. A guest and its vacancy or extra atom travel together, within about half the cell's width, so routes on which they part are left out. Of the host's atoms only Si was sent from site to site, so forms and routes with antisites weren't sought, though any that turned up count. They could raise or lower the barrier. Each migration barrier counts from the lowest state in its own cell, so where the boundary binds the mover it can have a higher one than the crystal and still carry more.", "known_errors": "In random cases without a gap, a second search, twice as hard and on another potential, changed the easiest direction's value by 0.03 eV on average (2% of the mean value), and by over 0.1 eV in 4 of 32, and the other direction's by 0.02 eV on average (1% of the mean value), and by over 0.1 eV in 3 of 32. In tests, mostly of metals' grain boundaries, a new search in a cell of about twice the area changed the easiest direction's value by 0.15 eV on average (8% of the mean value), and by over 0.1 eV in 7 of 12, and the other direction's by 0.13 eV on average (6% of the mean value), and by over 0.1 eV in 3 of 11. One ordered boundary or interface at 0 K isn't a real one, which is more disordered and has many routes. ", "lab_check": "Too few measurements could be compared to pass or fail our migration barriers in conducting compounds. The mean error of r²SCAN was 1.56 eV for 3 loosely measured activation energies of guests in films of TiN (205% of their size, with all of ours too high). Such measurements disagree widely, and a film may have open gaps between its grains.", "clean_boundary": {"method": "r²SCAN", "crystal": "MnP type", "disorientation_deg": 62.13, "energy_J_m2": 0.279, "excess_volume_A": 0.04, "work_of_separation_J_m2": 3.16, "roomiest_hole_radius_A": 1.95, "roomiest_hole_radius_in_the_bulk_A": 1.93, "repeat_in_coincidence_cells": 1, "found_by": "A search of 854 trials on interatomic potentials, ranked by the learned PET-MAD, varied the grains' slide, the boundary's number of atoms and its repeat, at the crystal's composition. r²SCAN relaxed the lowest candidates, and this is the lowest of those that ended soundly, or the simplest that ties with it."}, "in_the_perfect_crystal": [{"defect": "P in place of Si, with one Si vacancy", "searched": {"PET-MAD": {"starts": 53, "forms": 31, "paths": 213}, "r²SCAN": {"forms": 10, "paths": 4, "further_tops_looked_at": 3}}, "forms": [{"form": "A", "P": {"neighbours_A": {"Ni": [2.22, 2.23, 2.25, 2.3, 2.39, 2.42], "Si": [2.6]}, "next_atom_beyond_those_A": 3.15, "Voronoi_volume_A3": 12.7, "from_the_nearest_Si_site_A": 0.1, "Bader_charge_e": -0.32}, "emptiest_Si_site_before_it_was_emptied": {"neighbours_A": {"Ni": [2.26, 2.31, 2.31, 2.36, 2.39, 2.39], "Si": [2.65, 2.65]}, "next_atom_beyond_those_A": 3.16, "Voronoi_volume_A3": 12.3}, "nearest_atom_to_that_site_now_A": 2.26, "P_to_that_A": 2.56, "over_the_lowest_form_eV": {"r²SCAN": 0.0}}, {"form": "B", "P": {"neighbours_A": {"Ni": [2.18, 2.27, 2.28, 2.3, 2.35, 2.4], "Si": [2.65, 2.69]}, "next_atom_beyond_those_A": 3.19, "Voronoi_volume_A3": 12.1, "from_the_nearest_Si_site_A": 0.1, "Bader_charge_e": -0.35}, "emptiest_Si_site_before_it_was_emptied": {"neighbours_A": {"Ni": [2.26, 2.31, 2.31, 2.36, 2.39, 2.39], "Si": [2.65, 2.65]}, "next_atom_beyond_those_A": 3.16, "Voronoi_volume_A3": 12.3}, "nearest_atom_to_that_site_now_A": 2.25, "P_to_that_A": 3.24, "over_the_lowest_form_eV": {"r²SCAN": 0.06}}, {"form": "C", "P": {"neighbours_A": {"Ni": [2.21, 2.23, 2.27, 2.3, 2.35, 2.36]}, "next_atom_beyond_those_A": 2.68, "Voronoi_volume_A3": 11.9, "from_the_nearest_Si_site_A": 0.07, "Bader_charge_e": -0.33}, "emptiest_Si_site_before_it_was_emptied": {"neighbours_A": {"Ni": [2.26, 2.31, 2.31, 2.36, 2.39, 2.39], "Si": [2.65, 2.65]}, "next_atom_beyond_those_A": 3.16, "Voronoi_volume_A3": 12.3}, "nearest_atom_to_that_site_now_A": 2.27, "P_to_that_A": 3.3, "over_the_lowest_form_eV": {"r²SCAN": 0.09}}, {"form": "D", "P": {"neighbours_A": {"Ni": [2.2, 2.21, 2.27, 2.31, 2.35, 2.38], "Si": [2.66, 2.68]}, "next_atom_beyond_those_A": 3.19, "Voronoi_volume_A3": 11.9, "from_the_nearest_Si_site_A": 0.06, "Bader_charge_e": -0.31}, "emptiest_Si_site_before_it_was_emptied": {"neighbours_A": {"Ni": [2.26, 2.31, 2.31, 2.36, 2.39, 2.39], "Si": [2.65, 2.65]}, "next_atom_beyond_those_A": 3.16, "Voronoi_volume_A3": 12.3}, "nearest_atom_to_that_site_now_A": 2.24, "P_to_that_A": 4.65, "over_the_lowest_form_eV": {"r²SCAN": 0.15}}], "main_hops": [{"hop": 1, "between_forms": ["A", "A"], "atoms_that_move_A": [["P", 2.47]], "P_at_the_top": {"neighbours_A": {"Ni": [2.1, 2.11]}, "next_atom_beyond_those_A": 2.39, "Voronoi_volume_A3": 14.0, "Bader_charge_e": -0.36}, "top_over_its_two_ends_eV": {"r²SCAN": [1.23, 1.23]}, "top_over_the_lowest_form_eV": {"r²SCAN": 1.23}}, {"hop": 2, "between_forms": ["A", "D"], "atoms_that_move_A": [["Si", 3.18]], "Si_at_the_top": {"neighbours_A": {"Ni": [2.17, 2.17, 2.2, 2.32], "Si": [2.3, 2.53]}, "next_atom_beyond_those_A": 2.94, "Voronoi_volume_A3": 13.2, "Bader_charge_e": 0.46}, "top_over_its_two_ends_eV": {"r²SCAN": [1.48, 1.33]}, "top_over_the_lowest_form_eV": {"r²SCAN": 1.48}}], "lowest_route_in_any_direction": {"hops_in_a_repeat": 14, "repeat_A": 3.35, "highest_hop": 2, "migration_barrier_eV": {"r²SCAN": 1.48, "PBEsol": 1.58, "RPBE": 1.38}}}], "at_the_boundary": [{"defect": "P in place of Si, with one Si vacancy", "searched": {"PET-MAD": {"starts": 89, "forms": 80, "paths": 394}, "r²SCAN": {"forms": 28, "paths": 14, "further_tops_looked_at": 6}}, "forms": [{"form": "A", "P": {"height_A": 0.97, "neighbours_A": {"Ni": [2.23, 2.27, 2.28, 2.29, 2.32, 2.35], "Si": [2.54]}, "next_atom_beyond_those_A": 3.12, "Voronoi_volume_A3": 12.4, "from_the_nearest_Si_site_A": 0.04, "Bader_charge_e": -0.36}, "emptiest_Si_site_before_it_was_emptied": {"height_A": 1.96, "neighbours_A": {"Ni": [2.22, 2.24, 2.3, 2.34, 2.38, 2.52], "Si": [2.61, 2.69]}, "next_atom_beyond_those_A": 3.15, "Voronoi_volume_A3": 12.2}, "nearest_atom_to_that_site_now_A": 2.1, "P_to_that_A": 2.58, "over_the_lowest_form_eV": {"r²SCAN": 0.0}}, {"form": "B", "P": {"height_A": 1.99, "neighbours_A": {"Ni": [2.16, 2.2, 2.27, 2.29, 2.33, 2.45], "Si": [2.6, 2.71]}, "next_atom_beyond_those_A": 3.22, "Voronoi_volume_A3": 11.7, "from_the_nearest_Si_site_A": 0.1, "Bader_charge_e": -0.35}, "emptiest_Si_site_before_it_was_emptied": {"height_A": 1.96, "neighbours_A": {"Ni": [2.22, 2.24, 2.3, 2.34, 2.38, 2.52], "Si": [2.61, 2.69]}, "next_atom_beyond_those_A": 3.15, "Voronoi_volume_A3": 12.2}, "nearest_atom_to_that_site_now_A": 2.14, "P_to_that_A": 3.21, "over_the_lowest_form_eV": {"r²SCAN": 0.02}}, {"form": "C", "P": {"height_A": 3.76, "neighbours_A": {"Ni": [2.21, 2.21, 2.25, 2.3, 2.39, 2.4], "Si": [2.6]}, "next_atom_beyond_those_A": 3.2, "Voronoi_volume_A3": 12.6, "from_the_nearest_Si_site_A": 0.09, "Bader_charge_e": -0.31}, "emptiest_Si_site_before_it_was_emptied": {"height_A": 1.96, "neighbours_A": {"Ni": [2.22, 2.24, 2.3, 2.34, 2.38, 2.52], "Si": [2.61, 2.69]}, "next_atom_beyond_those_A": 3.15, "Voronoi_volume_A3": 12.2}, "nearest_atom_to_that_site_now_A": 2.14, "P_to_that_A": 2.63, "over_the_lowest_form_eV": {"r²SCAN": 0.05}}, {"form": "D", "P": {"height_A": 1.89, "neighbours_A": {"Ni": [2.17, 2.18, 2.28, 2.33, 2.33, 2.35], "Si": [2.55, 2.77]}, "next_atom_beyond_those_A": 3.21, "Voronoi_volume_A3": 11.6, "from_the_nearest_Si_site_A": 0.07, "Bader_charge_e": -0.35}, "emptiest_Si_site_before_it_was_emptied": {"height_A": 0.95, "neighbours_A": {"Ni": [2.31, 2.32, 2.33, 2.34, 2.36, 2.38], "Si": [2.59, 2.61]}, "next_atom_beyond_those_A": 3.15, "Voronoi_volume_A3": 12.4}, "nearest_atom_to_that_site_now_A": 2.26, "P_to_that_A": 3.23, "over_the_lowest_form_eV": {"r²SCAN": 0.42}}, {"form": "E", "P": {"height_A": 0.82, "neighbours_A": {"Ni": [2.17, 2.2, 2.24, 2.32, 2.34, 2.43], "Si": [2.26, 2.53]}, "next_atom_beyond_those_A": 3.35, "Voronoi_volume_A3": 12.1, "from_the_nearest_Si_site_A": 1.69, "Bader_charge_e": -0.71}, "emptiest_Si_site_before_it_was_emptied": {"height_A": 0.95, "neighbours_A": {"Ni": [2.31, 2.32, 2.33, 2.34, 2.36, 2.38], "Si": [2.59, 2.61]}, "next_atom_beyond_those_A": 3.15, "Voronoi_volume_A3": 12.4}, "nearest_atom_to_that_site_now_A": 1.8, "P_to_that_A": 1.8, "over_the_lowest_form_eV": {"r²SCAN": 1.27}}], "main_hops": [{"hop": 1, "between_forms": ["one that isn't listed", "one that isn't listed"], "atoms_that_move_A": [["P", 3.08]], "P_at_the_top": {"height_A": 1.33, "neighbours_A": {"Ni": [2.06, 2.08, 2.25]}, "next_atom_beyond_those_A": 2.52, "Voronoi_volume_A3": 14.1, "Bader_charge_e": -0.31}, "top_over_the_lowest_form_eV": {"r²SCAN": 1.46}}, {"hop": 2, "between_forms": ["D", "E"], "atoms_that_move_A": [["P", 1.65]], "P_at_the_top": {"height_A": 1.14, "neighbours_A": {"Ni": [2.14, 2.16, 2.19, 2.39, 2.63], "Si": [2.32, 2.71]}, "next_atom_beyond_those_A": 2.99, "Voronoi_volume_A3": 12.7, "Bader_charge_e": -0.52}, "top_over_its_two_ends_eV": {"r²SCAN": [1.14, 0.29]}, "top_over_the_lowest_form_eV": {"r²SCAN": 1.56}}], "lowest_route_along_[100]": {"hops_in_a_repeat": 36, "repeat_A": {"[100]": 5.11, "[01-1]": 6.5}, "highest_hop": 2, "migration_barrier_eV": {"r²SCAN": 1.56, "PBEsol": 1.6, "RPBE": 1.41}}, "lowest_route_along_[01-1]": {"hops_in_a_repeat": 36, "repeat_A": {"[100]": 5.11, "[01-1]": 6.5}, "highest_hop": 2, "migration_barrier_eV": {"r²SCAN": 1.56, "PBEsol": 1.6, "RPBE": 1.41}}}], "result": {"in the perfect crystal": {"migration_barrier_eV": {"r²SCAN": 1.48, "PBEsol": 1.58, "RPBE": 1.38}}, "along [100]": {"migration_barrier_eV": {"r²SCAN": 1.56, "PBEsol": 1.6, "RPBE": 1.41}}, "along [01-1]": {"migration_barrier_eV": {"r²SCAN": 1.56, "PBEsol": 1.6, "RPBE": 1.41}}, "segregation_energy_eV_negative_if_bound": {"r²SCAN": -0.28, "PBEsol": -0.31, "RPBE": -0.25}, "easiest_top_over_the_lowest_state_in_the_perfect_crystal_eV": {"r²SCAN": 1.28, "PBEsol": 1.29, "RPBE": 1.15}, "easiest_direction_less_the_perfect_crystal_eV": {"r²SCAN": 0.08, "PBEsol": 0.03, "RPBE": 0.03}, "agreement": "In r²SCAN the migration barrier is higher along the boundary. In PBEsol and RPBE the difference is within 0.05 eV of zero. They span 0.05 eV, or 62% of the largest.", "with_the_segregation_energy_counted": {"about": "That difference plus the segregation energy is the change in the activation energy of the flux that this defect carries, while it's dilute and in equilibrium with the perfect crystal. A strongly bound one soon fills its sites, and then gains less. Another defect may carry more.", "easiest_direction_less_the_perfect_crystal_eV": {"r²SCAN": -0.2, "PBEsol": -0.29, "RPBE": -0.23}, "agreement": "The methods agree on the sign. In r²SCAN, PBEsol and RPBE that flux has a lower activation energy along the boundary. They span 0.09 eV, or 31% of the largest."}, "log10_rates": {"about": "The common logarithm of (kT/h) exp(−E/kT), per second, with that migration barrier as E. The prefactor is assumed, and entropies and correlation are left out, so it may be off by a few powers of ten. It's for a defect that is already there.", "at_100_C": {"easiest direction": {"r²SCAN": -8.2, "PBEsol": -8.7, "RPBE": -6.2, "spread": 2.5}, "perfect crystal": {"r²SCAN": -7.1, "PBEsol": -8.4, "RPBE": -5.7, "spread": 2.7}}, "at_400_C": {"easiest direction": {"r²SCAN": 1.5, "PBEsol": 1.2, "RPBE": 2.6, "spread": 1.4}, "perfect crystal": {"r²SCAN": 2.1, "PBEsol": 1.3, "RPBE": 2.8, "spread": 1.5}}}}, "structures": {"of": "P in place of Si, with one Si vacancy, at the boundary, relaxed in r²SCAN", "cell_A": [[5.111, 6.4961, 0.0], [-5.111, 6.4961, 0.0], [0.0, 0.0, 28.746]], "boundary_at_z_A": 14.37, "symbols": "Ni Ni Ni Ni Ni Ni Ni Ni Si Si Si Si Si Si Si Si Si Si Si Si Si Si Si Si Ni Ni Ni Ni Ni Ni Ni Ni Ni Ni Ni Ni Ni Ni Ni Ni Ni Ni Ni Ni Ni Ni Ni Ni Ni Ni Ni Ni Ni Ni Ni Ni Ni Ni Ni Ni Ni Ni Ni Ni Ni Ni Ni Ni Ni Ni Ni Ni Ni Ni Ni Ni Ni Ni Ni Ni Ni Ni Ni Ni Ni Ni Ni Ni Ni Ni Ni Ni Ni Ni Ni Ni Si Si Si Si Si Si Si Si Si Si Si Si Si Si Si Si Si Si Si Si Si Si Si Si Si Si Si Si Si Si Si Si Si Si Si Si Si Si Si Si Si Si Si Si Si Si Si Si Si Si Si Si Si Si Si Si Si Si Si Si Si Si P", "lowest_form_A": [[1.28, 5.98, 0.0], [3.83, 2.73, 0.0], [3.83, 5.33, 0.0], [1.28, 2.09, 0.0], [1.28, 12.48, 0.0], [3.83, 9.23, 0.0], [3.83, 11.83, 0.0], [1.28, 8.58, 0.0], [4.71, 0.76, 0.95], [0.4, 4.01, 0.95], [2.26, 5.54, 1.96], [2.85, 2.29, 1.96], [4.82, 2.29, 26.79], [0.29, 5.54, 26.79], [2.96, 0.76, 27.8], [2.15, 4.01, 27.8], [4.71, 7.26, 0.95], [0.4, 10.51, 0.95], [2.26, 12.04, 1.96], [2.85, 8.79, 1.96], [4.82, 8.79, 26.79], [0.29, 12.04, 26.79], [2.96, 7.26, 27.8], [2.15, 10.51, 27.8], [1.22, 0.97, 2.7], [3.9, 4.21, 2.7], [3.8, 0.42, 3.08], [1.32, 3.67, 3.08], [3.88, 5.95, 5.6], [1.25, 2.71, 5.62], [3.81, 2.12, 5.95], [1.33, 5.37, 5.93], [1.26, 4.4, 8.44], [3.89, 1.14, 8.51], [1.33, 0.57, 8.81], [3.8, 3.82, 8.81], [1.32, 6.13, 11.36], [3.87, 2.84, 11.28], [3.76, 5.59, 11.72], [1.4, 2.29, 11.68], [3.82, 0.5, 14.33], [1.25, 3.81, 14.23], [1.25, 1.19, 14.31], [3.79, 4.42, 14.34], [3.85, 5.51, 17.01], [1.2, 2.25, 17.05], [1.3, 6.06, 17.36], [3.77, 2.82, 17.4], [1.22, 0.54, 19.94], [3.85, 3.79, 19.94], [1.3, 4.38, 20.27], [3.78, 1.13, 20.27], [3.86, 2.1, 22.8], [1.23, 5.35, 22.8], [3.79, 5.94, 23.14], [1.3, 2.69, 23.14], [3.87, 0.41, 25.67], [1.24, 3.66, 25.67], [1.33, 0.96, 26.05], [3.77, 4.21, 26.05], [1.22, 7.46, 2.7], [3.89, 10.71, 2.69], [3.8, 6.91, 3.08], [1.32, 10.16, 3.08], [3.88, 12.45, 5.61], [1.25, 9.2, 5.6], [3.8, 8.62, 5.95], [1.33, 11.87, 5.96], [1.26, 10.91, 8.49], [3.88, 7.67, 8.47], [1.32, 7.06, 8.8], [3.82, 10.32, 8.81], [1.21, 12.58, 11.3], [3.91, 9.34, 11.28], [3.82, 12.05, 11.76], [1.34, 8.83, 11.73], [3.78, 7.0, 14.31], [1.25, 10.25, 14.35], [1.3, 7.66, 14.32], [3.76, 10.92, 14.49], [3.87, 12.02, 17.03], [1.2, 8.77, 17.02], [1.29, 12.56, 17.42], [3.78, 9.32, 17.4], [1.23, 7.04, 19.93], [3.85, 10.29, 19.93], [1.3, 10.87, 20.27], [3.78, 7.62, 20.26], [3.86, 8.6, 22.8], [1.23, 11.85, 22.8], [3.79, 12.43, 23.14], [1.31, 9.18, 23.14], [3.87, 6.91, 25.67], [1.24, 10.16, 25.67], [1.33, 7.46, 26.05], [3.77, 10.71, 26.05], [0.35, 5.6, 3.86], [4.77, 2.35, 3.86], [2.93, 4.0, 4.8], [2.2, 0.76, 4.81], [4.76, 4.07, 6.74], [0.37, 0.82, 6.73], [2.93, 5.71, 7.69], [2.21, 2.44, 7.7], [4.73, 5.78, 9.61], [0.4, 2.54, 9.63], [2.17, 4.17, 10.57], [2.91, 0.87, 10.58], [4.84, 0.97, 12.39], [2.95, 2.48, 13.39], [0.38, 5.72, 15.24], [4.69, 2.47, 15.27], [2.82, 0.94, 16.29], [2.22, 4.16, 16.24], [4.76, 0.89, 18.18], [0.34, 4.14, 18.18], [2.17, 2.49, 19.14], [2.9, 5.74, 19.12], [0.34, 2.43, 21.05], [4.73, 5.68, 21.05], [2.18, 0.8, 22.02], [2.9, 4.05, 22.02], [0.36, 0.74, 23.94], [4.74, 3.99, 23.94], [2.9, 2.34, 24.89], [2.2, 5.59, 24.89], [0.35, 12.09, 3.86], [4.77, 8.84, 3.86], [2.93, 10.5, 4.8], [2.19, 7.25, 4.8], [4.76, 10.57, 6.72], [0.37, 7.32, 6.73], [2.95, 12.2, 7.71], [2.2, 8.96, 7.69], [4.81, 12.22, 9.7], [0.4, 9.02, 9.62], [2.26, 10.68, 10.58], [2.9, 7.47, 10.54], [0.27, 10.73, 12.4], [4.84, 7.54, 12.4], [2.15, 12.21, 13.4], [3.01, 9.08, 13.39], [0.37, 12.25, 15.28], [4.73, 9.0, 15.27], [2.84, 7.46, 16.3], [2.22, 10.7, 16.32], [4.73, 7.38, 18.18], [0.31, 10.64, 18.18], [2.17, 8.99, 19.12], [2.91, 12.24, 19.13], [0.35, 8.93, 21.05], [4.74, 12.18, 21.05], [2.18, 7.3, 22.02], [2.91, 10.55, 22.02], [0.36, 7.24, 23.94], [4.74, 10.48, 23.94], [2.9, 8.84, 24.89], [2.2, 12.09, 24.89], [2.12, 5.73, 13.4]], "top_of_the_easiest_route_A": [[1.28, 5.98, 0.0], [3.83, 2.73, 0.0], [3.83, 5.33, 0.0], [1.28, 2.09, 0.0], [1.28, 12.48, 0.0], [3.83, 9.23, 0.0], [3.83, 11.83, 0.0], [1.28, 8.58, 0.0], [4.71, 0.76, 0.95], [0.4, 4.01, 0.95], [2.26, 5.54, 1.96], [2.85, 2.29, 1.96], [4.82, 2.29, 26.79], [0.29, 5.54, 26.79], [2.96, 0.76, 27.8], [2.15, 4.01, 27.8], [4.71, 7.26, 0.95], [0.4, 10.51, 0.95], [2.26, 12.04, 1.96], [2.85, 8.79, 1.96], [4.82, 8.79, 26.79], [0.29, 12.04, 26.79], [2.96, 7.26, 27.8], [2.15, 10.51, 27.8], [1.22, 0.97, 2.7], [3.9, 4.22, 2.69], [3.8, 0.42, 3.08], [1.32, 3.67, 3.08], [3.88, 5.97, 5.6], [1.25, 2.73, 5.61], [3.8, 2.15, 5.95], [1.33, 5.4, 5.94], [1.26, 4.44, 8.48], [3.88, 1.19, 8.45], [1.32, 0.6, 8.81], [3.8, 3.85, 8.82], [1.28, 6.13, 11.3], [3.88, 2.86, 11.31], [3.77, 5.58, 11.75], [1.41, 2.28, 11.71], [3.9, 0.27, 14.27], [1.27, 3.56, 14.3], [1.29, 1.01, 14.37], [3.8, 4.26, 14.46], [3.85, 5.4, 17.06], [1.26, 2.11, 17.04], [1.35, 5.96, 17.5], [3.76, 2.7, 17.39], [1.22, 0.5, 19.95], [3.85, 3.73, 19.96], [1.3, 4.33, 20.25], [3.78, 1.08, 20.29], [3.86, 2.08, 22.81], [1.23, 5.33, 22.81], [3.79, 5.91, 23.15], [1.3, 2.67, 23.14], [3.87, 0.41, 25.67], [1.24, 3.66, 25.67], [1.34, 0.96, 26.05], [3.77, 4.21, 26.05], [1.22, 7.46, 2.69], [3.9, 10.71, 2.69], [3.8, 6.92, 3.07], [1.32, 10.17, 3.07], [3.88, 12.47, 5.61], [1.25, 9.22, 5.6], [3.8, 8.64, 5.95], [1.33, 11.89, 5.95], [1.25, 10.94, 8.49], [3.89, 7.69, 8.48], [1.34, 7.1, 8.78], [3.82, 10.35, 8.82], [1.24, 12.56, 11.33], [3.91, 9.37, 11.36], [3.79, 12.1, 11.64], [1.37, 8.82, 11.71], [3.83, 6.88, 14.32], [1.24, 10.18, 14.39], [1.35, 7.61, 14.29], [3.77, 10.7, 14.79], [3.85, 11.87, 17.17], [1.18, 8.62, 17.08], [1.27, 12.47, 17.47], [3.78, 9.22, 17.37], [1.23, 7.0, 19.98], [3.86, 10.23, 19.93], [1.29, 10.82, 20.28], [3.78, 7.58, 20.28], [3.87, 8.58, 22.81], [1.23, 11.82, 22.81], [3.79, 12.41, 23.14], [1.31, 9.17, 23.15], [3.87, 6.9, 25.67], [1.24, 10.15, 25.67], [1.33, 7.46, 26.05], [3.77, 10.7, 26.05], [0.35, 5.6, 3.86], [4.77, 2.35, 3.86], [2.93, 4.02, 4.8], [2.19, 0.78, 4.8], [4.76, 4.09, 6.73], [0.37, 0.84, 6.72], [2.94, 5.74, 7.69], [2.19, 2.49, 7.7], [4.74, 5.79, 9.63], [0.39, 2.57, 9.66], [2.2, 4.18, 10.58], [2.89, 0.94, 10.53], [4.85, 1.02, 12.39], [2.16, 5.61, 13.46], [2.97, 2.36, 13.43], [4.74, 2.27, 15.29], [2.9, 0.74, 16.26], [2.17, 4.12, 16.29], [4.75, 0.75, 18.19], [0.35, 4.03, 18.14], [2.18, 2.42, 19.14], [2.91, 5.69, 19.17], [0.35, 2.39, 21.05], [4.73, 5.63, 21.07], [2.18, 0.78, 22.03], [2.9, 4.02, 22.03], [0.36, 0.72, 23.95], [4.74, 3.96, 23.95], [2.9, 2.34, 24.9], [2.2, 5.58, 24.9], [0.35, 12.1, 3.86], [4.77, 8.85, 3.86], [2.93, 10.52, 4.8], [2.2, 7.27, 4.8], [4.76, 10.59, 6.73], [0.38, 7.35, 6.71], [2.93, 12.23, 7.7], [2.21, 9.0, 7.69], [4.78, 12.31, 9.59], [0.39, 9.04, 9.61], [2.24, 10.66, 10.57], [2.92, 7.46, 10.56], [0.27, 10.7, 12.45], [4.86, 7.52, 12.43], [2.15, 12.08, 13.46], [2.99, 8.96, 13.47], [0.36, 12.12, 15.35], [4.76, 8.76, 15.34], [2.77, 7.29, 16.27], [2.15, 10.6, 16.43], [4.73, 7.31, 18.18], [0.29, 10.52, 18.2], [2.18, 8.92, 19.14], [2.89, 12.19, 19.19], [0.35, 8.88, 21.07], [4.74, 12.12, 21.05], [2.19, 7.28, 22.04], [2.91, 10.52, 22.02], [0.36, 7.22, 23.94], [4.74, 10.47, 23.94], [2.9, 8.83, 24.9], [2.21, 12.08, 24.89], [-0.05, 4.95, 13.23]]}, "run_times": ["search for forms and paths on the learned potential PET-MAD (159 atoms): 2,703 s on 16 vCPUs (AMD EPYC).", "r²SCAN relaxations of forms, paths and saddles in the DFT code, 16 runs (159 atoms): 10 to 87 s each on one H100.", "force constants on the learned potential PET-MAD, from which DFT's optimiser starts, 12 runs (159 atoms): 51 to 280 s each on 8 vCPUs (AMD EPYC, Intel Xeon).", "search for forms and paths on the learned potential PET-MAD, 16 runs (95 to 159 atoms): 4 to 1,300 s each on 8 vCPUs (AMD EPYC, Intel Xeon).", "r²SCAN single point, with a search for lower electronic states, in the DFT code, 7 runs (159 atoms): 44 to 53 s each on one H100.", "PBEsol stresses of the perfect crystal, for its lattice, in the DFT code (8 atoms): 54 s on 16 vCPUs (AMD EPYC).", "PBEsol single point, with a search for lower electronic states, in the DFT code, 3 runs (159 atoms): 21 to 22 s each on one H100.", "RPBE stresses of the perfect crystal, for its lattice, in the DFT code (8 atoms): 49 s on 16 vCPUs (AMD EPYC).", "RPBE single point, with a search for lower electronic states, in the DFT code, 4 runs (159 to 160 atoms): 20 to 22 s each on one H100.", "r²SCAN single point, with a search for lower electronic states, in the DFT code (160 atoms): 42 s on one H200.", "PBEsol single point, with a search for lower electronic states, in the DFT code (160 atoms): 29 s on one H200.", "r²SCAN relaxations of forms, paths and saddles in the DFT code, 13 runs (95 atoms): 143 to 627 s each on 8 vCPUs (AMD EPYC 9755, Intel Xeon, Intel Xeon 6975P-C).", "r²SCAN single point, with a search for lower electronic states, in the DFT code, 7 runs (95 to 96 atoms): 413 to 632 s each on 8 vCPUs (AMD EPYC, AMD EPYC 9755, Intel Xeon 6975P-C).", "PBEsol single point, with a search for lower electronic states, in the DFT code, 3 runs (95 to 96 atoms): 130 to 172 s each on 8 vCPUs (AMD EPYC).", "RPBE single point, with a search for lower electronic states, in the DFT code, 3 runs (95 to 96 atoms): 156 to 249 s each on 8 vCPUs (AMD EPYC, AMD EPYC 9755, Intel Xeon)."]}